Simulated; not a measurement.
{"formula": "Y3Ir2Ga", "space_group": "P4/mmm", "property": "orbital make-up of the electronic states", "method": {"name": "r²SCAN, with Löwdin's projections of the states", "program": "our DFT code", "known_error": "In our tests on 61 crystals, our DFT code and VASP agreed within 0.05 eV on a centre and 1 point on a share nine times in ten, but another choice of orbitals often changes a share by 10 to 60% of itself, and typically moves a centre by 0.1 eV, or by 0.3 for an early metal's d and 0.7 for a metal's p."}, "notes": ["Our DFT code projects the states on free atoms' orbitals, made orthogonal by Löwdin's method, and our own script averages over energy, so counts and shares are approximate.", "A shell's centre is the mean energy of the middle 80% of its filled states, over all its element's atoms, and its marks are the means around their 10% and 90% points. Its count includes its share of the bonds, so a formally empty shell has one too.", "Energies are from the Fermi level, and states are counted down to −12 eV, or −17 for Y 4d, Ga 4s and Ga 4p. A shell may have gaps between its marks, so its centre is a mean and needn't be a level. Weight in a distant band can pull a mark far out, and the centre too.", "Densities of states are of both spins, and are converged to about 5%, except beside narrow peaks and in dips. Those at the Fermi level are averaged over about 0.1 eV, so beside a steep edge they take in its tail.", "The rest of the states lies in shells that aren't named, such as most elements' outer s, or in no orbital, as between the atoms. Most metals' empty p shells aren't projected on, so their neighbours' counts and shares take in part of that weight.", "The d shell of Y is wide enough to take in part of the neighbours' states, so its weight in the filled states and at the Fermi level can be too high.", "These states are calculated without spin–orbit coupling, which would split Ir 5d."], "caution": "The crystal's structure or ground state is in some doubt; see the notes after the results.", "values": {"filled_shells": {"Y 4d": {"electrons_per_atom": 2.1, "centre_eV": -2.69, "lower_mark_eV": -5.0, "upper_mark_eV": -0.7}, "Ir 5d": {"electrons_per_atom": 8.1, "centre_eV": -2.57, "lower_mark_eV": -3.7, "upper_mark_eV": -1.4}, "Ga 4s": {"electrons_per_atom": 1.2, "centre_eV": -6.48, "lower_mark_eV": -7.9, "upper_mark_eV": -3.4}, "Ga 4p": {"electrons_per_atom": 2.2, "centre_eV": -2.13, "lower_mark_eV": -5.0, "upper_mark_eV": -0.6}}, "states_at_the_fermi_level_per_eV_per_atom": 0.42, "mean_states_per_eV_per_atom_in_ranges_from_the_fermi_level": {"−1.5 to 0 eV": 0.49, "−0.3 to 0 eV": 0.39, "0 to 0.3 eV": 0.44, "0 to 1.5 eV": 0.56}, "shares_at_the_fermi_level_percent": {"Ir 5d": 43, "Y 4d": 31, "Ga 4p": 12, "Ga 4s": 2, "the rest": 13}, "states_at_the_fermi_level_per_eV_per_atom_of_its_element": {"Y 4d": 0.26, "Ir 5d": 0.54, "Ga 4s": 0.043, "Ga 4p": 0.3}}, "structure": {"cell": {"a": 3.479, "c": 10.351}, "sites": [["Y", "1a", 0, 0, 0], ["Y", "2g", 0, 0, 0.321], ["Ir", "2h", 0.5, 0.5, 0.1647], ["Ga", "1d", 0.5, 0.5, 0.5]], "relaxed_in": "r²SCAN", "starting_structure": "a guess, made by putting other elements into a known structure and scaling its cell"}, "ground_state": {"method": "r²SCAN", "program": "our DFT code", "energy_above_hull_meV_per_atom": 79, "magnetic_order": "none"}, "notes_on_the_results": {"notes": ["Within 1.5 eV of the Fermi level the density of states, per eV and atom and averaged over about 0.1 eV, is highest (0.84) at the upper end of that range. Within 1.5 eV of the Fermi level it is lowest (0.36) at −0.25 eV.", "The remaining notes are on the crystal's structure and ground state.", "The crystal's relaxation moved far from the starting structure."]}, "run_times": {"this_property": ["Our DFT code, r²SCAN single point with density of states (6 atoms, 400 k-points, 2,527-point k-mesh for the density of states): 24 s on 4 vCPUs (AMD EPYC)."]}}